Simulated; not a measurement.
{"title": "Ordered monolayers of R–COOH (R = 1H,1H,2H,2H-perfluorohexyl) on bare Ni(111)", "method": "Plane-wave PAW DFT in VASP 6.6.1, at 0 K with no vibrations. rev-vdW-DF2 relaxed the structures, and r²SCAN+rVV10, optB88-vdW and BEEF-vdW are single points on those. The three vdW-DFs use VASP's recommended PAW datasets at 500 eV, and r²SCAN+rVV10 harder ones at 600 eV. The single points have real-space projectors, a dipole correction and on a metal a finer mesh of k-points than the relaxations. Smearing is Gaussian, of 0.15 eV on a metal and otherwise 0.03, and energies are extrapolated to none. At each density, rigid molecules with extended chains were packed from random starts, the learned potential PET-MAD-S with D3 relaxed and varied the best of those, and DFT relaxed the lowest few. The free molecule is the lowest of up to four conformers, with its chain extended. The face is a ferromagnet, with collinear spins.", "known_errors": "This kind of calculation missed our marks against measured monolayers, each of which was compared at its measured density, or else at the one with the lowest energy per molecule. For 33 layers the change of work function was off by 0.5 to 0.6 eV (69 to 87%, by the functional), mostly too negative, which is about as poor as guessing one value. Only 8 of those were measured from a clean face, and there rev-vdW-DF2 was off by 0.4 eV (56%). The tilts of 22 were off by 23° (109%), mostly too large. The thicknesses of 13 were off by 18%, and the densities of 18 by 19%, both mostly too small. The energies are unchecked. A second, harder search of 55 random layers found a packing over 0.1 eV lower for 3 of them, by up to 0.3 eV (16%). It moved their changes of work function, which depend strongly on the packing, by about 0.14 eV (12%) on average, and by up to 1.6 eV. Finer k-points moved 16 layers' energies by at most 0.02 eV (0.3% on average). The layer is a perfect crystal with at most three molecules in its cell, on a flat face. So small a cell can space the heads unevenly, which overstates a layer's crowding. A real layer has disordered chains, domains and pinholes, and may rebuild the face, as thiolates do on Cu, Ag and Au by binding adatoms. The search started from the stated form of the head, with acidic protons free to move, so another form may be lower. No barrier to forming the layer, or to its falling apart, was calculated. The energies leave out the entropy that a gas loses on binding, and any solvent, so they don't by themselves say which density forms. ", "face": {"name": "bare Ni(111)", "made": "The slab was cut from the bulk crystal, with 4 atomic layers. The lowest 2 are held at the bulk's places. It keeps the lattice constants of r²SCAN+rVV10, and was relaxed again in each layer's own cell."}, "molecule": {"formula": "C₇H₅F₉O₂", "smiles": "OC(=O)CCC(F)(F)C(F)(F)C(F)(F)C(F)(F)F", "R": "1H,1H,2H,2H-perfluorohexyl"}, "equation": "R–COOH → RCOO* + ½ H₂", "notation": "* marks what is on the face, and a negative energy is downhill from the clean face and the gas. A tilt is from the face's normal, and the thickness runs from the clean face's highest atom to each molecule's highest, both other than H, and is averaged over the cell's molecules. The change of work function is that of the vacuum level over the face, against that under the slab. The change of moment is the whole cell's spin less the clean slab's, and is uncertain by about 0.2 μB, a third of a thiolate's.", "layers": [{"molecules_per_nm²": 3.21, "area_per_molecule_Å²": 31.2, "molecules_in_the_cell": 1, "k_points": "7×9, and 5×6 in r²SCAN+rVV10", "energy_of_the_equation_per_molecule_eV": {"rev-vdW-DF2": -1.23, "r²SCAN+rVV10": -1.61, "optB88-vdW": -1.6, "BEEF-vdW": -1.12}, "energy_per_area_in_rev-vdW-DF2_eV_per_nm²": -4.0, "change_of_work_function_eV": {"rev-vdW-DF2": 0.56, "r²SCAN+rVV10": 0.67, "optB88-vdW": 0.62, "BEEF-vdW": 0.76}, "change_of_moment_per_molecule_μB": {"rev-vdW-DF2": 0.1, "r²SCAN+rVV10": 0.2, "optB88-vdW": 0.1, "BEEF-vdW": 0.2}, "work_function_of_the_clean_slab_eV": {"rev-vdW-DF2": 5.36, "r²SCAN+rVV10": 5.01, "optB88-vdW": 5.39, "BEEF-vdW": 5.27}, "tilt_of_each_tail_degrees": [43], "thickness_Å": 9.9, "gauche_bonds_within_the_cell's_tails": 0, "each_molecule's_bonds_to_the_face_Å": ["O–Ni 1.93, O–Ni 1.95"], "packings_relaxed_with_the_potential": 69, "DFT's_other_packings_above_it_eV_per_molecule": [0.02, 0.03]}, {"molecules_per_nm²": 2.75, "area_per_molecule_Å²": 36.4, "molecules_in_the_cell": 1, "k_points": "7×7, and 5×5 in r²SCAN+rVV10", "energy_of_the_equation_per_molecule_eV": {"rev-vdW-DF2": -1.19, "r²SCAN+rVV10": -1.58, "optB88-vdW": -1.52, "BEEF-vdW": -0.99}, "energy_per_area_in_rev-vdW-DF2_eV_per_nm²": -3.3, "change_of_work_function_eV": {"rev-vdW-DF2": -0.51, "r²SCAN+rVV10": -0.43, "optB88-vdW": -0.46, "BEEF-vdW": -0.35}, "change_of_moment_per_molecule_μB": {"rev-vdW-DF2": 0.0, "r²SCAN+rVV10": 0.4, "optB88-vdW": 0.0, "BEEF-vdW": 0.1}, "work_function_of_the_clean_slab_eV": {"rev-vdW-DF2": 5.36, "r²SCAN+rVV10": 5.02, "optB88-vdW": 5.38, "BEEF-vdW": 5.27}, "tilt_of_each_tail_degrees": [54], "thickness_Å": 9.2, "gauche_bonds_within_the_cell's_tails": 0, "each_molecule's_bonds_to_the_face_Å": ["O–Ni 1.92, O–Ni 1.94"], "packings_relaxed_with_the_potential": 62, "DFT's_other_packings_above_it_eV_per_molecule": [0.04, 0.16]}, {"molecules_per_nm²": 2.4, "area_per_molecule_Å²": 41.6, "molecules_in_the_cell": 1, "k_points": "5×8, and 4×6 in r²SCAN+rVV10", "energy_of_the_equation_per_molecule_eV": {"rev-vdW-DF2": -1.26, "r²SCAN+rVV10": -1.65, "optB88-vdW": -1.62, "BEEF-vdW": -1.05}, "energy_per_area_in_rev-vdW-DF2_eV_per_nm²": -3.0, "change_of_work_function_eV": {"rev-vdW-DF2": 0.3, "r²SCAN+rVV10": 0.33, "optB88-vdW": 0.33, "BEEF-vdW": 0.43}, "change_of_moment_per_molecule_μB": {"rev-vdW-DF2": 0.2, "r²SCAN+rVV10": -0.2, "optB88-vdW": 0.2, "BEEF-vdW": 0.1}, "work_function_of_the_clean_slab_eV": {"rev-vdW-DF2": 5.36, "r²SCAN+rVV10": 5.04, "optB88-vdW": 5.38, "BEEF-vdW": 5.28}, "tilt_of_each_tail_degrees": [65], "thickness_Å": 7.4, "gauche_bonds_within_the_cell's_tails": 0, "each_molecule's_bonds_to_the_face_Å": ["O–Ni 1.94, O–Ni 1.94"], "packings_relaxed_with_the_potential": 78, "DFT's_other_packings_above_it_eV_per_molecule": [0.07, 0.07]}], "between_the_densities": {"molecules_per_nm²_with_the_lowest_energy_per_molecule": {"rev-vdW-DF2": 2.4, "r²SCAN+rVV10": 2.4, "optB88-vdW": 2.4, "BEEF-vdW": 3.21}, "one_density_is_within_0.05_eV_of_the_lowest_in_every_method": true, "energy_of_each_added_molecule_eV": {"from 2.40 to 2.75 per nm²": {"rev-vdW-DF2": -0.7, "r²SCAN+rVV10": -1.1, "optB88-vdW": -0.8, "BEEF-vdW": -0.6}, "from 2.75 to 3.21 per nm²": {"rev-vdW-DF2": -1.5, "r²SCAN+rVV10": -1.8, "optB88-vdW": -2.1, "BEEF-vdW": -1.9}}, "note": "An added molecule's energy is a small difference between two layers, which magnifies their errors several times."}, "structure_of_one_layer": {"molecules_per_nm²": 3.21, "cell_Å": [[-1.225, 6.366, 0.0], [-4.901, 0.0, 0.0], [0.0, 0.0, 36.0]], "atoms_Å": ["Ni -4.90 1.41 1.00 held", "Ni -3.68 0.71 3.00 held", "Ni -3.66 6.35 5.03", "Ni -2.46 5.67 7.16", "Ni -1.23 3.54 1.00 held", "Ni -4.90 2.83 3.00 held", "Ni -3.67 2.12 4.99", "Ni -2.46 1.41 6.99", "Ni -2.45 5.66 1.00 held", "Ni -1.23 4.95 3.00 held", "Ni -4.91 4.23 5.02", "Ni -3.68 3.51 6.98", "Ni -2.45 1.41 1.00 held", "Ni -1.23 0.71 3.00 held", "Ni -6.14 6.36 5.02", "Ni -4.89 5.66 6.97", "Ni -3.68 3.54 1.00 held", "Ni -2.45 2.83 3.00 held", "Ni -1.23 2.13 5.03", "Ni -4.89 1.40 6.99", "Ni -4.90 5.66 1.00 held", "Ni -3.68 4.95 3.00 held", "Ni -2.44 4.25 5.05", "Ni -1.22 3.51 7.14", "O -6.03 3.66 9.06", "C -6.54 4.67 9.66", "O -7.22 5.60 9.10", "C -6.29 4.78 11.15", "C -5.86 6.20 11.54", "C -5.35 6.21 12.97", "F -4.21 5.42 13.06", "F -6.29 5.66 13.82", "C -4.97 7.62 13.52", "F -6.00 8.49 13.24", "F -3.87 8.05 12.82", "C -4.67 7.69 15.05", "F -3.71 6.77 15.35", "F -5.81 7.39 15.75", "C -4.18 9.08 15.59", "F -3.93 8.95 16.91", "F -5.13 10.02 15.43", "F -3.05 9.48 14.97", "H -7.22 4.51 11.69", "H -5.52 4.04 11.42", "H -6.71 6.90 11.45", "H -5.05 6.56 10.89"]}, "run_times": ["rev-vdW-DF2 relaxation of a molecule in VASP, with the learned potential PET-MAD-S choosing the steps, 2 runs (23 atoms): 776 to 960 s each on 32 vCPUs (AMD EPYC).", "single points of a molecule in VASP, in rev-vdW-DF2, optB88-vdW, BEEF-vdW (23 atoms): 309 s on 32 vCPUs (AMD EPYC).", "single points of a molecule in VASP, in r²SCAN+rVV10 (23 atoms): 320 s on 32 vCPUs (AMD EPYC).", "rev-vdW-DF2 relaxation of a molecule in VASP, with the learned potential PET-MAD-S choosing the steps (2 atoms): 160 s on 8 vCPUs (AMD EPYC).", "single points of a molecule in VASP, in rev-vdW-DF2, optB88-vdW, BEEF-vdW (2 atoms): 206 s on 8 vCPUs (AMD EPYC).", "single points of a molecule in VASP, in r²SCAN+rVV10 (2 atoms): 183 s on 8 vCPUs (AMD EPYC).", "search over packings with the learned potential PET-MAD-S and D3, 3 runs (46 to 54 atoms): 233 to 375 s each on 16 vCPUs (AMD EPYC).", "rev-vdW-DF2 relaxation in VASP, with the learned potential PET-MAD-S choosing the steps, 14 runs (24 to 50 atoms): 1,727 to 32,410 s each on 16 vCPUs (AMD EPYC, Intel Xeon).", "single points in VASP, in rev-vdW-DF2, optB88-vdW, BEEF-vdW, with spin, 8 runs (24 to 54 atoms): 4,376 to 8,011 s each on 32 vCPUs (AMD EPYC, Intel Xeon).", "single points in VASP, in r²SCAN+rVV10, with spin, 6 runs (24 to 54 atoms): 5,745 to 13,222 s each on 32 vCPUs (AMD EPYC, Intel Xeon).", "rev-vdW-DF2 relaxation in VASP, with the learned potential PET-MAD-S choosing the steps, 3 runs (54 atoms): 15,250 to 33,025 s each on 32 vCPUs (Intel Xeon)."]}